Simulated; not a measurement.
{"formula": "La3AgGeSe7", "space_group": "P6_3", "property": "orbital make-up of the electronic states", "method": {"name": "r²SCAN+rVV10, with Löwdin's projections of the states", "program": "our DFT code", "known_error": "In our tests on 61 crystals, our DFT code and VASP agreed within 0.05 eV on a centre and 1 point on a share nine times in ten, but another choice of orbitals often changes a share by 10 to 60% of itself, and typically moves a centre by 0.1 eV, or by 0.3 for an early metal's d and 0.7 for a metal's p."}, "notes": ["Our DFT code projects the states on free atoms' orbitals, made orthogonal by Löwdin's method, and our own script averages over energy, so counts and shares are approximate.", "A shell's centre is the mean energy of the middle 80% of its filled states, over all its element's atoms, and its marks are the means around their 10% and 90% points. Its count includes its share of the bonds, so a formally empty shell has one too.", "Energies are from the valence-band top, and states are counted down to −12 eV, or −17 for La 5d, Ge 4s, Ge 4p and Se 4p. A shell may have gaps between its marks, so its centre is a mean and needn't be a level. Weight in a distant band can pull a mark far out, and the centre too.", "The shares of the highest filled and the lowest empty state are means over any states that are degenerate with them. Those within 0.3 eV can differ, since a flatter band nearby can outweigh that state.", "The rest of the states lies in shells that aren't named, such as most elements' outer s, or in no orbital, as between the atoms. Most metals' empty p shells aren't projected on, so their neighbours' counts and shares take in part of that weight.", "The d shell of La is wide enough to take in part of the neighbours' states, so its weight in the filled states can be too high.", "The f shell of La is empty in the free atom, so its count is mixed in from other states, and its weight in the filled states depends much on the projection.", "r²SCAN puts the empty f levels of La too low, so their share of the lowest empty states can be too high.", "These states are calculated without spin–orbit coupling, which would split Se 4p.", "The remaining notes are on the crystal's structure and ground state.", "r²SCAN+rVV10 puts Cu's and Ag's filled d levels too high, so such a compound's gap is typically 0.6 to 1.1 eV too narrow, and can close."], "structure": {"cell": {"a": 10.834, "c": 6.123}, "sites": [["Ag", "2a", 0, 0, 0], ["La", "6c", 0.1283, 0.3578, 0.4533], ["Ge", "2b", "1/3", "2/3", 0.8664], ["Se", "2b", "1/3", "2/3", 0.246], ["Se", "6c", 0.0961, 0.268, 0.9687], ["Se", "6c", 0.1035, 0.5829, 0.7132]], "relaxed_in": "r²SCAN+rVV10", "starting_structure": "a guess, made by putting other elements into another crystal's structure, and relaxing or resizing it with learned potentials"}, "values": {"filled_shells": {"Ag 4d": {"electrons_per_atom": 9.8, "centre_eV": -3.82, "lower_mark_eV": -4.5, "upper_mark_eV": -1.8}, "La 5d": {"electrons_per_atom": 1.8, "centre_eV": null, "lower_mark_eV": null, "upper_mark_eV": -0.9}, "La 4f": {"electrons_per_atom": 0.2, "centre_eV": -1.27, "lower_mark_eV": -3.2, "upper_mark_eV": -0.3}, "Ge 4s": {"electrons_per_atom": 1.3, "centre_eV": -9.45, "lower_mark_eV": -13.7, "upper_mark_eV": -6.4}, "Ge 4p": {"electrons_per_atom": 2.3, "centre_eV": null, "lower_mark_eV": null, "upper_mark_eV": -2.3}, "Se 4p": {"electrons_per_atom": 4.6, "centre_eV": -2.13, "lower_mark_eV": -4.5, "upper_mark_eV": -0.6}}, "shares_within_0.3_eV_of_the_valence_band_top_percent": {"Se 4p": 82, "Ag 4d": 5, "La 5d": 5, "La 4f": 4, "Ge 4p": 1, "the rest": 3}, "shares_within_0.3_eV_of_the_conduction_band_bottom_percent": {"Se 4p": 33, "La 5d": 23, "Ge 4s": 20, "La 4f": 13, "Ge 4p": 1, "the rest": 9}, "shares_of_the_highest_filled_state_percent": {"Se 4p": 82, "Ag 4d": 5, "La 4f": 5, "La 5d": 4, "Ge 4p": 1, "the rest": 3}, "shares_of_the_lowest_empty_state_percent": {"Se 4p": 36, "Ge 4s": 24, "La 5d": 14, "La 4f": 12, "Ge 4p": 1, "the rest": 13}}, "ground_state": {"method": "r²SCAN+rVV10", "program": "our DFT code", "energy_above_hull_meV_per_atom": 0, "magnetic_order": "none"}, "notes_on_the_results": {"notes": ["Part of La 5d lies far down, among the s bands, which pull its lower mark down to −11.0 eV, and can pull its centre too, which comes out at −3.04 eV, so neither is given as a value.", "Part of Ge 4p lies far down, among the s bands, which pull its lower mark down to −12.5 eV, and can pull its centre too, which comes out at −5.66 eV, so neither is given as a value."]}, "run_times": {"this_property": ["Our DFT code, r²SCAN+rVV10 single point with density of states (24 atoms, 36 k-points, 324-point k-mesh for the density of states): 1.7 min on 16 vCPUs (AMD EPYC)."]}}